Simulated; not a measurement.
{"formula": "RaGa2As2O7", "space_group": "R32", "property": "effective masses", "method": {"name": "r²SCAN without spin–orbit coupling or phonons, as the bare bands' conductivity masses, averaged over each edge's carriers at 300 K", "program": "The DFT code and BoltzTraP2 26.3.1"}, "notes": ["A carrier's mass is the harmonic mean over directions.", "The distance to the next band is the least at one k-point, among the states within 0.1 eV of the edge.", "Coordinates of k are in the reciprocal axes of the conventional cell.", "The remaining notes are on the crystal's structure and ground state.", "Nearly all the compounds of Ra from which the hull is built are copies of like elements' compounds, so a missing competing phase is likelier than usual.", "The gap in r²SCAN is typically 20 to 30% too narrow, by our tests."], "caution": "Some of these results are doubtful; see the notes after them.", "values": {"electron_mass_mₑ": 2.3, "electron_masses_by_direction_mₑ": {"in the ab plane": 1.8, "along c": 4.7}, "electron_density_of_states_mass_mₑ": 6.6, "effective_density_of_conduction_states_at_300_K_per_cm3": 4.3e+20, "conduction_bottom_at": "near k = (0.28, 0.36, 1)", "distance_to_the_next_conduction_band_eV": 0.54, "hole_mass_mₑ": 4.4, "hole_masses_by_direction_mₑ": {"in the ab plane": 13, "along c": 1.9}, "hole_density_of_states_mass_mₑ": 6.1, "effective_density_of_valence_states_at_300_K_per_cm3": 3.7e+20, "valence_top_at": "Γ", "distance_to_the_next_valence_band_eV": 0.01}, "structure": {"cell": {"a": 5.404, "c": 25.372}, "sites": [["Ra", "3a", 0, 0, 0], ["Ga", "6c", 0, 0, 0.4306], ["As", "6c", 0, 0, 0.2299], ["O", "3b", 0, 0, 0.5], ["O", "18f", 0.0181, 0.4375, 0.9329]], "relaxed_in": "r²SCAN", "starting_structure": "a guess, made by putting other elements into another crystal's structure, with its cell estimated from like compounds, by learned potentials and a fit to DFT's volumes"}, "ground_state": {"method": "r²SCAN", "program": "dft", "energy_above_hull_meV_per_atom": 0, "magnetic_order": "none"}, "notes_on_the_results": {"on_the_method": {"known_error": "We have no test on bands as narrow as its holes', whose masses depend strongly on the functional, and whose real carriers often hop as small polarons, while in our tests the electrons' masses of 12 semiconductors were 8% off HSE06's."}}, "run_times": {"this_property": ["r²SCAN single point with band energies, 2 runs (12 atoms, 49 k-points): 15 s (bands at 1 k-point) and 30 s (bands at 35 k-points) on 4 vCPUs (Intel Xeon).", "r²SCAN single point with band energies, 4 runs (12 atoms, 49 k-points): from 17 s to 38 s (both of those: bands at 320 k-points) on 16 vCPUs, summing to 2.1 min.", "BoltzTraP2, band interpolation and Boltzmann transport (12 atoms, 3 bands, 468 irreducible k-points): 4 s on 4 vCPUs (Intel Xeon).", "Together these used 36 vCPU-minutes."]}}